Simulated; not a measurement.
{"series": "added HF, on bare monoclinic WO₃(001)", "what_changes": "the coverage", "about": "These values are gathered from the members' own records, and the series may have further members that aren't given here. A pair of members is compared in the methods that have both. The methods disagree on it if two put it in opposite orders, each by more than any stated margin, and it's otherwise too close to tell if one is within that margin. Signs are counted likewise. A percentage is null where the mean size is within the margin. Agreement between methods doesn't show that they're right.", "quantities": [{"quantity": "the mean energy of HF(g) → HF(surface, split or whole), in eV", "methods_and_checks": ["r²SCAN+rVV10, on the lowest structures that a search on learned potentials and DFT's relaxations found. A mean or a change counts from the starting surface. RPBE, rev-vdW-DF2 and HSE06 are single points on the r²SCAN+rVV10 structures and lattice, and of those only rev-vdW-DF2 has dispersion. The cell keeps the untreated lattice, so a modified layer can be strained. Energies have no zero-point, thermal or spin–orbit terms, and none is a barrier. These values haven't been checked against measurements."], "members": [{"member": "0.9 per nm², or 1/2 for each (1×1) cell of the unreconstructed face", "note": "The added atoms lie on the surface, and break none of its back bonds. Still whole: 1 of the 1 HF.", "r²SCAN+rVV10": -0.87, "RPBE": -0.14, "rev-vdW-DF2": -0.71, "HSE06": -0.47}, {"member": "1.8 per nm², or 1 for each (1×1) cell of the unreconstructed face", "note": "The added atoms lie on the surface, and break none of its back bonds. Still whole: 0 of the 2 HF. Formed, and still on the surface: 1 H₂O (1 bonded to an atom of the surface).", "r²SCAN+rVV10": -1.08, "RPBE": -0.2, "rev-vdW-DF2": -0.87, "HSE06": -0.62}, {"member": "2.8 per nm², or 3/2 for each (1×1) cell of the unreconstructed face", "note": "The added atoms lie on the surface, and break none of its back bonds. Still whole: 0 of the 3 HF. Formed, and still on the surface: 1 H₂O (1 bonded to an atom of the surface).", "r²SCAN+rVV10": -1.05, "RPBE": -0.16, "rev-vdW-DF2": -0.84, "HSE06": -0.59}, {"member": "3.7 per nm², or 2 for each (1×1) cell of the unreconstructed face", "note": "The added atoms lie on the surface, and break none of its back bonds. Still whole: 0 of the 4 HF. Formed, and still on the surface: 2 H₂O (2 bonded to an atom of the surface).", "r²SCAN+rVV10": -1.07, "RPBE": -0.18, "rev-vdW-DF2": -0.85, "HSE06": -0.62}, {"member": "5.5 per nm², or 3 for each (1×1) cell of the unreconstructed face", "note": "The added atoms lie on the surface, and break none of its back bonds. Still whole: 0 of the 6 HF. Formed, and still on the surface: 2 H₃O⁺.", "r²SCAN+rVV10": -1.05, "RPBE": -0.28, "rev-vdW-DF2": -0.86, "HSE06": -0.67}], "agreement": {"margin": 0.03, "all methods": {"on_each_member's_sign": {"agree": 5, "disagree": 0}, "on_each_pair's_order": {"agree": 3, "disagree": 0, "too_close_to_tell": 7}}, "RPBE against r²SCAN+rVV10": {"on_each_member's_sign": {"agree": 5, "disagree": 0}, "on_each_pair's_order": {"agree": 3, "disagree": 0, "too_close_to_tell": 7}, "mean_difference": 0.832, "mean_absolute_difference_as_percent_of_the_mean_size": 81.2, "mean_absolute_difference_in_changes_between_members_as_percent_of_their_mean_size": 100.0}, "rev-vdW-DF2 against r²SCAN+rVV10": {"on_each_member's_sign": {"agree": 5, "disagree": 0}, "on_each_pair's_order": {"agree": 4, "disagree": 0, "too_close_to_tell": 6}, "mean_difference": 0.198, "mean_absolute_difference_as_percent_of_the_mean_size": 19.3, "mean_absolute_difference_in_changes_between_members_as_percent_of_their_mean_size": 31.8}, "HSE06 against r²SCAN+rVV10": {"on_each_member's_sign": {"agree": 5, "disagree": 0}, "on_each_pair's_order": {"agree": 4, "disagree": 0, "too_close_to_tell": 6}, "mean_difference": 0.43, "mean_absolute_difference_as_percent_of_the_mean_size": 42.0, "mean_absolute_difference_in_changes_between_members_as_percent_of_their_mean_size": 50.0}}}, {"quantity": "the rise of the vacuum level over the slab's inside, in eV", "methods_and_checks": ["r²SCAN+rVV10, on the lowest structures that a search on learned potentials and DFT's relaxations found. A mean or a change counts from the starting surface. RPBE, rev-vdW-DF2 and HSE06 are single points on the r²SCAN+rVV10 structures and lattice, and of those only rev-vdW-DF2 has dispersion. The cell keeps the untreated lattice, so a modified layer can be strained. Energies have no zero-point, thermal or spin–orbit terms, and none is a barrier. These values haven't been checked against measurements."], "members": [{"member": "0.9 per nm², or 1/2 for each (1×1) cell of the unreconstructed face", "r²SCAN+rVV10": 0.0, "RPBE": 0.0, "rev-vdW-DF2": -0.01, "HSE06": 0.0}, {"member": "1.8 per nm², or 1 for each (1×1) cell of the unreconstructed face", "r²SCAN+rVV10": 0.1, "RPBE": 0.1, "rev-vdW-DF2": 0.09, "HSE06": 0.12}, {"member": "2.8 per nm², or 3/2 for each (1×1) cell of the unreconstructed face", "r²SCAN+rVV10": 0.12, "RPBE": 0.12, "rev-vdW-DF2": 0.1, "HSE06": 0.16}, {"member": "3.7 per nm², or 2 for each (1×1) cell of the unreconstructed face", "r²SCAN+rVV10": 0.09, "RPBE": 0.09, "rev-vdW-DF2": 0.07, "HSE06": 0.13}, {"member": "5.5 per nm², or 3 for each (1×1) cell of the unreconstructed face", "r²SCAN+rVV10": 0.01, "RPBE": -0.01, "rev-vdW-DF2": -0.01, "HSE06": 0.05}], "agreement": {"margin": 0.03, "all methods": {"on_each_member's_sign": {"agree": 3, "disagree": 0, "too_close_to_tell": 2}, "on_each_pair's_order": {"agree": 6, "disagree": 0, "too_close_to_tell": 4}}, "RPBE against r²SCAN+rVV10": {"on_each_member's_sign": {"agree": 3, "disagree": 0, "too_close_to_tell": 2}, "on_each_pair's_order": {"agree": 6, "disagree": 0, "too_close_to_tell": 4}, "mean_difference": -0.004, "mean_absolute_difference_as_percent_of_the_mean_size": 6.2, "mean_absolute_difference_in_changes_between_members_as_percent_of_their_mean_size": 12.1}, "rev-vdW-DF2 against r²SCAN+rVV10": {"on_each_member's_sign": {"agree": 3, "disagree": 0, "too_close_to_tell": 2}, "on_each_pair's_order": {"agree": 6, "disagree": 0, "too_close_to_tell": 4}, "mean_difference": -0.016, "mean_absolute_difference_as_percent_of_the_mean_size": 25.0, "mean_absolute_difference_in_changes_between_members_as_percent_of_their_mean_size": 9.1}, "HSE06 against r²SCAN+rVV10": {"on_each_member's_sign": {"agree": 3, "disagree": 0, "too_close_to_tell": 2}, "on_each_pair's_order": {"agree": 6, "disagree": 0, "too_close_to_tell": 4}, "mean_difference": 0.028, "mean_absolute_difference_as_percent_of_the_mean_size": 43.8, "mean_absolute_difference_in_changes_between_members_as_percent_of_their_mean_size": 30.3}}}, {"quantity": "the energy to take off WO₂F₂(g), in eV", "methods_and_checks": ["r²SCAN+rVV10. Each value is one local removal from the lowest structure that a search found, with ligands from within 5 Å. What stays behind was only relaxed, so a value is an upper bound, and can jump by several eV between members with the atom that was within reach and how well its hole heals. All the methods share those structures, so their agreement doesn't make such a jump a trend in etching. None has been checked against a measurement. RPBE, rev-vdW-DF2 and HSE06 are single points on the r²SCAN+rVV10 structures and lattice, and of those only rev-vdW-DF2 has dispersion. The cell keeps the untreated lattice, so a modified layer can be strained. Energies have no zero-point, thermal or spin–orbit terms, and none is a barrier."], "members": [{"member": "1.8 per nm², or 1 for each (1×1) cell of the unreconstructed face", "note": "Bonds cut: 5 W–O and 1 W–F. It had 3 of its 4 ligands, and took 1 from other atoms.", "r²SCAN+rVV10": 4.78, "RPBE": 1.66, "rev-vdW-DF2": 4.05, "HSE06": 3.31}, {"member": "2.8 per nm², or 3/2 for each (1×1) cell of the unreconstructed face", "note": "Bonds cut: 5 W–O, 1 O–H and 2 W–F. It had 2 of its 4 ligands, and took 2 from other atoms. With the rest in its lowest known form it would be 4.19 eV in r²SCAN+rVV10.", "r²SCAN+rVV10": 4.35, "RPBE": 1.18, "rev-vdW-DF2": 3.62, "HSE06": 2.84}, {"member": "3.7 per nm², or 2 for each (1×1) cell of the unreconstructed face", "note": "Bonds cut: 5 W–O and 1 W–F. It had 3 of its 4 ligands, and took 1 from other atoms.", "r²SCAN+rVV10": 4.36, "RPBE": 0.92, "rev-vdW-DF2": 3.56, "HSE06": 2.82}, {"member": "5.5 per nm², or 3 for each (1×1) cell of the unreconstructed face", "note": "Bonds cut: 5 W–O and 1 W–F. It had 3 of its 4 ligands, and took 1 from other atoms.", "r²SCAN+rVV10": 4.68, "RPBE": 1.25, "rev-vdW-DF2": 3.84, "HSE06": 3.13}], "agreement": {"margin": 0.03, "all methods": {"on_each_member's_sign": {"agree": 4, "disagree": 0}, "on_each_pair's_order": {"agree": 5, "disagree": 0, "too_close_to_tell": 1}}, "RPBE against r²SCAN+rVV10": {"on_each_member's_sign": {"agree": 4, "disagree": 0}, "on_each_pair's_order": {"agree": 5, "disagree": 0, "too_close_to_tell": 1}, "mean_difference": -3.29, "mean_absolute_difference_as_percent_of_the_mean_size": 72.4, "mean_absolute_difference_in_changes_between_members_as_percent_of_their_mean_size": 75.8}, "rev-vdW-DF2 against r²SCAN+rVV10": {"on_each_member's_sign": {"agree": 4, "disagree": 0}, "on_each_pair's_order": {"agree": 5, "disagree": 0, "too_close_to_tell": 1}, "mean_difference": -0.775, "mean_absolute_difference_as_percent_of_the_mean_size": 17.1, "mean_absolute_difference_in_changes_between_members_as_percent_of_their_mean_size": 24.8}, "HSE06 against r²SCAN+rVV10": {"on_each_member's_sign": {"agree": 4, "disagree": 0}, "on_each_pair's_order": {"agree": 5, "disagree": 0, "too_close_to_tell": 1}, "mean_difference": -1.52, "mean_absolute_difference_as_percent_of_the_mean_size": 33.4, "mean_absolute_difference_in_changes_between_members_as_percent_of_their_mean_size": 16.8}}}, {"quantity": "the energy to take off H₂O(g), in eV", "methods_and_checks": ["r²SCAN+rVV10. Each value is one local removal from the lowest structure that a search found, with ligands from within 5 Å. What stays behind was only relaxed, so a value is an upper bound, and can jump by several eV between members with the atom that was within reach and how well its hole heals. All the methods share those structures, so their agreement doesn't make such a jump a trend in etching. None has been checked against a measurement. RPBE, rev-vdW-DF2 and HSE06 are single points on the r²SCAN+rVV10 structures and lattice, and of those only rev-vdW-DF2 has dispersion. The cell keeps the untreated lattice, so a modified layer can be strained. Energies have no zero-point, thermal or spin–orbit terms, and none is a barrier."], "members": [{"member": "1.8 per nm², or 1 for each (1×1) cell of the unreconstructed face", "note": "Bonds cut: 1 W–O. It had 2 of its 2 ligands already. With the rest in its lowest known form it would be 1.20 eV in r²SCAN+rVV10.", "r²SCAN+rVV10": 1.4, "RPBE": 0.51, "rev-vdW-DF2": 1.22, "HSE06": 0.98}, {"member": "2.8 per nm², or 3/2 for each (1×1) cell of the unreconstructed face", "note": "Bonds cut: 1 W–O. It had 2 of its 2 ligands already.", "r²SCAN+rVV10": 1.31, "RPBE": 0.4, "rev-vdW-DF2": 1.11, "HSE06": 0.89}, {"member": "3.7 per nm², or 2 for each (1×1) cell of the unreconstructed face", "note": "Bonds cut: 1 W–O. It had 2 of its 2 ligands already.", "r²SCAN+rVV10": 1.39, "RPBE": 0.5, "rev-vdW-DF2": 1.2, "HSE06": 0.98}, {"member": "5.5 per nm², or 3 for each (1×1) cell of the unreconstructed face", "note": "Bonds cut: 1 O–H. It had 2 of its 2 ligands already.", "r²SCAN+rVV10": 1.16, "RPBE": 0.75, "rev-vdW-DF2": 1.09, "HSE06": 1.02}], "agreement": {"margin": 0.03, "all methods": {"on_each_member's_sign": {"agree": 4, "disagree": 0}, "on_each_pair's_order": {"agree": 2, "disagree": 3, "too_close_to_tell": 1}}, "RPBE against r²SCAN+rVV10": {"on_each_member's_sign": {"agree": 4, "disagree": 0}, "on_each_pair's_order": {"agree": 2, "disagree": 3, "too_close_to_tell": 1}, "mean_difference": -0.775, "mean_absolute_difference_as_percent_of_the_mean_size": 58.9, "mean_absolute_difference_in_changes_between_members_as_percent_of_their_mean_size": 187.5}, "rev-vdW-DF2 against r²SCAN+rVV10": {"on_each_member's_sign": {"agree": 4, "disagree": 0}, "on_each_pair's_order": {"agree": 4, "disagree": 0, "too_close_to_tell": 2}, "mean_difference": -0.16, "mean_absolute_difference_as_percent_of_the_mean_size": 12.2, "mean_absolute_difference_in_changes_between_members_as_percent_of_their_mean_size": 50.0}, "HSE06 against r²SCAN+rVV10": {"on_each_member's_sign": {"agree": 4, "disagree": 0}, "on_each_pair's_order": {"agree": 2, "disagree": 3, "too_close_to_tell": 1}, "mean_difference": -0.347, "mean_absolute_difference_as_percent_of_the_mean_size": 26.4, "mean_absolute_difference_in_changes_between_members_as_percent_of_their_mean_size": 106.3}}}]}